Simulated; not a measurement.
{"series": "Adsorption of the compounds MCl4 on fluorinated bixbyite Y₂O₃(111), with 3.1 bridging F per nm²", "what_changes": "the central atom M", "about": "These values are gathered from the members' own records, and the series may have further members that aren't given here. A pair of members is compared in the methods that have both. The methods disagree on it if two put it in opposite orders, each by more than any stated margin, and it's otherwise too close to tell if one is within that margin. Signs are counted likewise. A percentage is null where the mean size is within the margin. Agreement between methods doesn't show that they're right.", "quantities": [{"quantity": "adsorption energy, in eV", "methods_and_checks": ["Plane-wave PAW DFT, with one adsorbate in a periodic slab's cell. A learned potential proposed the poses, r²SCAN+rVV10 relaxed the best, and the other functionals took its lowest structure, which they relaxed again on metals and left as it was elsewhere, so another form may be lower in them. Each value is for the lowest structure found in which the adsorbate stays whole, counted from the clean slab and the free adsorbate, and is negative for binding. A member that reacted in every start, or in effect in its lowest structure, is missing. Reactions weren't searched for and no barrier was calculated, so a member with no remark on a lower product may be only metastable too. Members can also differ in their cell, as each one's coverage shows, and unlike surfaces in their slab's thickness and in how fully they're ended."], "members": [{"member": "SiCl4", "note": "0.5 per nm²; Si bonded to the surface's O at 1.64 Å; the search also met a lower product of a reaction, at -3.27 eV in r²SCAN+rVV10; its class is unchecked against measurements", "r²SCAN+rVV10": -1.72, "rev-vdW-DF2": -1.36, "RPBE-D3": -0.99, "HSE06-D3": -1.93, "ωB97M-V": -1.79}, {"member": "TiCl4", "note": "0.5 per nm²; Ti bonded to the surface's O at 1.78 Å, with 2 Ti–Cl bonds much stretched, with 2 Y–O bonds of the slab opened; its class is unchecked against measurements; its own record has a doubt", "r²SCAN+rVV10": -2.84, "rev-vdW-DF2": -2.26, "RPBE-D3": -1.9, "HSE06-D3": -3.08, "ωB97M-V": -2.96}, {"member": "ZrCl4", "note": "0.5 per nm²; Zr bonded to the surface's O at 2.05 Å, with 1 Zr–Cl bond much stretched; the search also met a lower product of a reaction, at -3.70 eV in r²SCAN+rVV10; its class is unchecked against measurements; its own record has a doubt", "r²SCAN+rVV10": -3.25, "rev-vdW-DF2": -2.67, "RPBE-D3": -2.25, "HSE06-D3": -3.48, "ωB97M-V": -3.41}, {"member": "HfCl4", "note": "0.5 per nm²; Hf bonded to the surface's O at 2.04 Å, with 1 Hf–Cl bond much stretched; its class is unchecked against measurements; its own record has a doubt", "r²SCAN+rVV10": -3.21, "rev-vdW-DF2": -2.62, "RPBE-D3": -2.17, "HSE06-D3": -3.42, "ωB97M-V": -3.37}], "agreement": {"margin": 0.05, "all methods": {"on_each_member's_sign": {"agree": 4, "disagree": 0}, "on_each_pair's_order": {"agree": 5, "disagree": 0, "too_close_to_tell": 1}}, "rev-vdW-DF2 against r²SCAN+rVV10": {"on_each_member's_sign": {"agree": 4, "disagree": 0}, "on_each_pair's_order": {"agree": 5, "disagree": 0, "too_close_to_tell": 1}, "mean_difference": 0.527, "mean_absolute_difference_as_percent_of_the_mean_size": 19.1, "mean_absolute_difference_in_changes_between_members_as_percent_of_their_mean_size": 13.9}, "RPBE-D3 against r²SCAN+rVV10": {"on_each_member's_sign": {"agree": 4, "disagree": 0}, "on_each_pair's_order": {"agree": 5, "disagree": 0, "too_close_to_tell": 1}, "mean_difference": 0.927, "mean_absolute_difference_as_percent_of_the_mean_size": 33.7, "mean_absolute_difference_in_changes_between_members_as_percent_of_their_mean_size": 20.0}, "HSE06-D3 against r²SCAN+rVV10": {"on_each_member's_sign": {"agree": 4, "disagree": 0}, "on_each_pair's_order": {"agree": 5, "disagree": 0, "too_close_to_tell": 1}, "mean_difference": -0.223, "mean_absolute_difference_as_percent_of_the_mean_size": 8.1, "mean_absolute_difference_in_changes_between_members_as_percent_of_their_mean_size": 2.2}, "ωB97M-V against r²SCAN+rVV10": {"on_each_member's_sign": {"agree": 4, "disagree": 0}, "on_each_pair's_order": {"agree": 5, "disagree": 0, "too_close_to_tell": 1}, "mean_difference": -0.128, "mean_absolute_difference_as_percent_of_the_mean_size": 4.6, "mean_absolute_difference_in_changes_between_members_as_percent_of_their_mean_size": 6.3}}}]}